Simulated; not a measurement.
{"property": "local vibrational modes of a defect", "host": "silicon", "formula": "Si", "defect": "B on a site of Si paired with S on a site of Si", "symbol": "B_Si–S_Si", "charge": "+1", "space_group_of_the_host": "Fd-3m", "series": ["Local modes of B on a site of Si paired with another defect, in silicon", "Local modes of B_Si–S_Si in silicon, by charge", "Local modes of B_Si–S_Si(+1) across hosts"], "method": "Every value is calculated by DFT, and not measured, in the plane-wave PAW program VASP 6.6.1, and is in the meta-GGA r²SCAN unless it's under another method's name. The cell has 216 sites, on the lattice of r²SCAN in our DFT code, with one mean-value k-point, a cutoff of 500 eV and the PAW files B_GW, S_GW and Si. Its charge has a uniform background, and its forces no correction for that. Each run began with a rough one in PBEsol, from neutral atoms, whose mismatch in charge can set off a BRMIX warning there. The form and spin that it starts from were the lowest at this charge in HSE06, in a search of many sites, shapes and spins in our DFT code, on an earlier build, in which this charge is stable for some Fermi levels. That leaves out states whose carrier spreads into the host's bands. Such a search misses a lower form in about 4% of cases. r²SCAN relaxed that start, and moved each light atom (B#1 and S#2) by ±0.02 Å along three axes. The other force constants began as the perfect supercell's in r²SCAN, with guessed springs for new bonds. Those that a local mode needs were then calculated, by further moves along it, until at least 95% of it lay along calculated moves. That analysis is by our own code. To compare methods, r²SCAN, the screened hybrid HSE06 and the GGAs PBEsol and RPBE were each set to relax the defect in a cell of 64 sites with one k-point, and to move it there along the highest of those modes, up to three (only the highest of a degenerate set), allowing for a small change in their shape. All keep that one lattice. Each method's own would change its values. There is no dispersion term, spin–orbit coupling, temperature or zero-point expansion of the lattice.", "lab_check": "For modes of heavier atoms, r²SCAN passed a check against 45 measured lines in semiconductors, with none in an oxide. It found no mode for one. Its harmonic values of the rest were 2.0% off on average and 9% at worst, and its changes between defects in one host were 8% off, with the right sign in 269 of the 270 that were over 3%. HSE06 was about 2% off, and PBEsol and RPBE 3 to 4% too low. Over both H and heavier atoms, 45 isotope shifts were 4.6% off. Most of the measured lines were read in abstracts, reviews and tables, and no mode in a gap of the host's bands was among them.", "known_error": "In four defects in silicon, a 2×2×2 k-mesh changed the local modes in this cell by at most 1.3%. But it changed the two of H beside Pt by 6% and 25%, and H beside Ag didn't converge on it, so a defect with a deep level and a soft bond can be much further off. Harder PAW files at 950 eV changed 115 defects' modes by 0.5% on average and 7% at most. Moving every atom changed three defects' by at most 0.2%. A mode near a band's edge can count as local in one cell and not in another, and one can be missed if it's weakly localised, above all in a gap, or if it lies mostly on a displaced neighbour. Under 1,000 cm⁻¹ HSE06's values, which come from its forces, are now and then rough. ", "definitions": "A local mode here lies outside the perfect crystal's phonon bands (over 1% above their top, or in a gap and 2.5% clear of them), and has at least 30% of its kinetic energy on the light atoms and their neighbours. The defect's other atoms may have modes of their own, which are given apart, and only where they were calculated and lie over 2% above the bands. The point group is that of the atoms within about 3 Å of the defect, to 0.05 Å. Modes that it makes degenerate are given as one, at their mean, since the cell's shape and its k-points can split them, and can lower the point group too. Wavenumbers are harmonic unless they're called anharmonic, and are for each element's commonest isotope. Whether a mode shows in infrared absorption or Raman scattering isn't calculated. A light atom's force constants and own wavenumbers are with every other atom held, along its three principal axes, and aren't lines of a spectrum. Its quartiles are those of the wavenumbers among which its kinetic energy along that axis is shared once all atoms move. Inside the host's bands these are rough, since they rest mostly on the perfect crystal's force constants, and are no sharp lines. A small v is a vacancy.", "structure_in_r²SCAN": {"shape": "One B lies 0.53 Å from a 4-fold site of Si, with 3 Si at 2.04 Å. One S lies on a 4-fold site of Si, with 3 Si at 2.33 Å and 1 B at 3.01 Å. Those two atoms are 3.01 Å apart.", "point_group": "C3v", "atoms_Å": {"B#1": "0.000 0.000 0.000", "S#2": "1.741 -1.736 -1.740", "Si#3": "-0.975 -1.507 0.972", "Si#4": "-0.976 0.973 -1.506", "Si#5": "1.505 0.975 0.976", "Si#6": "3.063 -0.342 -3.062", "Si#7": "0.348 -3.061 -3.060", "Si#8": "3.060 -3.061 -0.345"}, "largest_force_left_eV/Å": 0.006}, "electrons_in_r²SCAN": {"net_spin_μB": 0, "least_gap_within_one_spin_at_the_k_point_eV": 0.82, "energies_of_other_net_spins_above_it_unrelaxed_with_64_sites_and_one_k_point_eV": {"2 μB": 0.91}}, "top_of_the_host's_phonon_bands_in_r²SCAN": "519 cm⁻¹, from the force constants of a perfect cell of 216 sites.", "local_modes": [{"r²SCAN_wavenumber_cm⁻¹": 690, "degeneracy": 2, "split_in_this_cell_into_cm⁻¹": [692, 689], "lies": "33% above the host's phonon bands", "shares_of_its_kinetic_energy": {"B#1": 0.78, "Si#3": 0.07, "Si#4": 0.07, "Si#5": 0.07}, "isotopes_in_r²SCAN": [{"change": "¹⁰B in place of ¹¹B at B#1", "wavenumber_cm⁻¹": 717, "shift_cm⁻¹": 26.4}], "by_method_with_64_sites_and_one_k_point_cm⁻¹": {"r²SCAN": 693, "HSE06": 702, "PBEsol": 692, "RPBE": 693}, "methods'_range_as_%_of_their_mean": 1.5}], "light_atoms_in_r²SCAN": [{"atom": "B#1", "neighbours_Å": {"Si#3": 2.041, "Si#4": 2.041, "Si#5": 2.042}, "principal_axes": [{"axis": "0.70 -0.01 0.71", "force_constant_eV/Å²": 15.8, "own_wavenumber_cm⁻¹": 626, "quartiles_cm⁻¹": [690, 690, 690]}, {"axis": "-0.42 -0.82 0.40", "force_constant_eV/Å²": 15.7, "own_wavenumber_cm⁻¹": 623, "quartiles_cm⁻¹": [690, 690, 690]}, {"axis": "-0.58 0.58 0.58", "force_constant_eV/Å²": 4.45, "own_wavenumber_cm⁻¹": 331, "quartiles_cm⁻¹": [270, 340, 370]}]}, {"atom": "S#2", "neighbours_Å": {"Si#6": 2.332, "Si#7": 2.332, "Si#8": 2.333}, "principal_axes": [{"axis": "0.71 0.01 0.70", "force_constant_eV/Å²": 8.8, "own_wavenumber_cm⁻¹": 274, "quartiles_cm⁻¹": [200, 290, 330]}, {"axis": "-0.40 -0.82 0.42", "force_constant_eV/Å²": 8.69, "own_wavenumber_cm⁻¹": 272, "quartiles_cm⁻¹": [200, 290, 320]}, {"axis": "-0.58 0.58 0.58", "force_constant_eV/Å²": 5.02, "own_wavenumber_cm⁻¹": 207, "quartiles_cm⁻¹": [130, 180, 230]}]}], "bonds_by_method_with_64_sites_and_one_k_point_Å": {"mean from B#1 to Si#3, Si#4 and Si#5": {"r²SCAN": 2.046, "HSE06": 2.05, "PBEsol": 2.037, "RPBE": 2.042}, "mean from S#2 to Si#6, Si#7 and Si#8": {"r²SCAN": 2.335, "HSE06": 2.332, "PBEsol": 2.337, "RPBE": 2.343}}, "host_crystal": {"primitive_cell_Å": ["0.0000 2.7221 -2.7221", "-2.7221 -2.7221 0.0000", "0.0000 2.7221 2.7221"], "supercell_matrices": {"216 sites": [[-3, -6, -3], [-3, 0, 3], [-3, 0, -3]], "64 sites": [[-2, -4, -2], [-2, 0, 2], [-2, 0, -2]]}}, "run_times": ["r²SCAN relaxation, force constants and local modes, in VASP, in the main cell (216 atoms): 4,978 s on 32 vCPUs (AMD EPYC).", "r²SCAN relaxation and displacements, in VASP, in the small cell (64 atoms): 278 s on 16 vCPUs (AMD EPYC).", "HSE06 relaxation and displacements, in VASP, in the small cell (64 atoms): 499 s on 16 vCPUs (AMD EPYC).", "PBEsol relaxation and displacements, in VASP, in the small cell (64 atoms): 129 s on 16 vCPUs (AMD EPYC).", "RPBE relaxation and displacements, in VASP, in the small cell (64 atoms): 61 s on 16 vCPUs (AMD EPYC).", "r²SCAN single point at another spin, in VASP, in the small cell (64 atoms): 61 s on 16 vCPUs (AMD EPYC)."]}